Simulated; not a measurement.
{"series": "Competing phases: perovskite CaTiO₃ with 1 M for Ca and 1 Al for Ti in 8 formula units, with its cations in a quasi-random order, stress-free", "what_changes": "M", "about": "These values are gathered from the members' own records, and the series may have further members that aren't given here. A pair of members is compared in the methods that have both. The methods disagree on it if two put it in opposite orders, each by more than any stated margin, and it's otherwise too close to tell if one is within that margin. Signs are counted likewise. A percentage is null where the mean size is within the margin. Agreement between methods doesn't show that they're right.", "quantities": [{"quantity": "its energy over the compounds into which it could split, in meV per formula unit", "methods_and_checks": ["DFT in VASP at 0 K, in small ordered cells, from structures that the learned potential PET-MAD proposed. Each functional has its own relaxations, but for HSE06, which is on the r²SCAN+rVV10 structures. For such cells it has no check against measurements. A doped cell is one arrangement in one shape of cell, either of which can decide the sign of a change."], "members": [{"member": "La", "r²SCAN+rVV10": 33.3, "PBEsol": 25.4, "LDA": 31.9, "HSE06": 24.3}, {"member": "Nd", "r²SCAN+rVV10": 27.0, "PBEsol": 19.8, "LDA": 24.0}, {"member": "Y", "r²SCAN+rVV10": 24.7, "PBEsol": 20.0, "LDA": 18.9, "HSE06": 23.5}], "agreement": {"margin": 1.5, "all methods": {"on_each_member's_sign": {"agree": 3, "disagree": 0}, "on_each_pair's_order": {"agree": 1, "disagree": 0, "too_close_to_tell": 2}}, "PBEsol against r²SCAN+rVV10": {"on_each_member's_sign": {"agree": 3, "disagree": 0}, "on_each_pair's_order": {"agree": 2, "disagree": 0, "too_close_to_tell": 1}, "mean_difference": -6.6, "mean_absolute_difference_as_percent_of_the_mean_size": 23.3, "mean_absolute_difference_in_changes_between_members_as_percent_of_their_mean_size": 37.2}, "LDA against r²SCAN+rVV10": {"on_each_member's_sign": {"agree": 3, "disagree": 0}, "on_each_pair's_order": {"agree": 3, "disagree": 0}, "mean_difference": -3.4, "mean_absolute_difference_as_percent_of_the_mean_size": 12.0, "mean_absolute_difference_in_changes_between_members_as_percent_of_their_mean_size": 51.2}, "HSE06 against r²SCAN+rVV10": {"on_each_member's_sign": {"agree": 2, "disagree": 0}, "on_each_pair's_order": {"agree": 0, "disagree": 0, "too_close_to_tell": 1}, "mean_difference": -5.1, "mean_absolute_difference_as_percent_of_the_mean_size": 17.6, "mean_absolute_difference_in_changes_between_members_as_percent_of_their_mean_size": 90.7}}}]}